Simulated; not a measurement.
{"material": "Cmcm ScSi(001) on R-3m GeSb₂Te₄(0001)", "family": "metals on semiconductors and insulators", "design": {"substrate": "GeSb2Te4", "film": "ScSi", "fit": 1}, "method": "One abrupt interface between two stoichiometric slabs in vacuum, at 0 K, with the film strained to the substrate. Indices are on the axes of each space group's standard setting. Each crystal was relaxed beforehand in r²SCAN+rVV10 in VASP. The learned potential PET-MAD ranked its faces and endings, and with D3 chose the arrangement, and but for magnetic metals and some other magnets set the film's thinning and inner displacements and each slab's far face, which DFT holds as they are. r²SCAN+rVV10 in our DFT code (PAW, 480 eV, dipole correction) relaxed up to 6 Å on each side of the interface, and the same atoms of each slab alone, for up to three pairs of endings. The values are those of the pair with the highest work of separation less the cost of its two cuts, which is the potential's less what the bare slabs gain in DFT. Band edges are those of the unstrained bulk crystals in HSE06, plus any spin–orbit shift, lined up by the atoms' potentials in each slab's middle, and followed to the interface along any field there. The spin–orbit shifts of GeSb₂Te₄ are HSE06's own, on that build. They're how far the whole zone's edges move, against the mean potential, when the coupling is turned on.", "check_against_measurements": {"summary": "The barriers were compared with published measurements on 249 pairs, whatever face was measured and with a pair's two barriers related by its measured gap, and were 0.45 eV off for electrons and 0.53 for holes (root mean square), with the largest misses on wide gaps. Their differences between two substrates under one metal beat predicting none, though for electrons only narrowly without the gaps of over 5 eV, but those between two metals on one substrate didn't: they were 0.44 eV off against 0.38, though 70% of those measured at 0.2 eV or more had the right sign. The works were compared with those of 62 pairs, mostly from liquid drops on ceramics or glass and then raised by 28% (the median by which the solid metals' calculated surface energies exceed their liquids' measured surface tensions), and were 0.76 J/m² too high on average, most of all on nitrides, SiC and diamond, and their differences were worse than predicting none (1.04 against 0.54 J/m²). The dipole is unchecked. Where two metals' barriers were calculated to differ by 0.65 eV or more, the measured difference was typically a third of that, so a ranking of metals is the calculation's, and may not hold in real contacts. The 25 electron barriers that were calculated at 0.6 eV or less, with 1.5 eV or more for holes, were 0.5 eV too low on average. About a fifth of the library was added after this comparison: most of its magnets, ordered alloys and semimetals, every crystal of over 24 atoms, and those with Pr, Nd or a noble gas. Eleven electron barriers with those metals, seven of them Cr's, were then 0.77 eV off, or 0.43 without Cr on BN, which was 2.2 eV too low. Three more were stopped unfinished.", "properties": {"electron barrier": {"bar": "missed, with an error in a change of substrate of 0.63 eV, against a bar of 0.40 and 1.31 for predicting no change", "least_change_taken_as_resolved": "0.65 eV"}, "hole barrier": {"bar": "missed, with an error in a change of substrate of 0.80 eV, against a bar of 0.40 and 1.71 for predicting no change", "least_change_taken_as_resolved": "0.8 eV"}}, "failed": {"a barrier's change between two metals on one substrate": "an error of 0.44 eV, against a bar of 0.40 and 0.38 for predicting no change", "work of separation": "an error in a change of 1.04 J/m², against a bar of 0.45 and 0.54 for predicting no change"}}, "known_limit": "Against measurements of liquid metals on crystals with a gap, this method's works of separation did worse than predicting no change. They are those of ideal, clean faces, and can be many times the measured ones, above all on diamond, SiC and nitrides. Our DFT code often warns that a k-mesh, which is shifted off Γ, lacks the crystal's symmetry. For 107 bulk crystals with that warning, the HSE06 gaps were within 0.1 eV of VASP's. Its effect on the slabs is untested.", "warnings": ["GeSb₂Te₄ is a small ordered cell, which stands for a crystal whose mixed atoms are usually disordered. Its gap and band edges may differ from a random one's by a few tenths of an eV.", "Nothing tests how far the two crystals would react in time, or whether this interface could be grown. Other faces, endings or oxygen contents can give very different values."], "caution": "Some of these results are doubtful; see the notes after them.", "substrate": {"formula": "GeSb2Te4", "space_group": "R-3m", "lattice_lengths_A": [4.26, 4.26, 41.25], "face": "(0001)", "cells_in_the_ending": 1, "outer_planes_before_relaxing": "Te, Sb at 1.7 Å", "on_the_relaxed_bare_face": "each element's outermost atom lies at a depth of 0.0 Å for Te, 1.7 Å for Sb and 5.4 Å for Ge", "hse06_gap_eV": 0.12, "r2scan_rvv10_gap_without_spin_orbit_coupling_eV": 0.31, "spin_orbit_coupling_included": true, "bare_ionisation_energy_eV": 4.59, "bare_electron_affinity_eV": 4.47}, "film": {"formula": "ScSi", "space_group": "Cmcm", "lattice_lengths_A": [3.986, 9.885, 3.663], "face": "(001)", "cells_in_the_ending": 1, "outer_planes_before_relaxing": "ScSi, ScSi at 1.8 Å", "on_the_relaxed_bare_face": "each element's outermost atom lies at a depth of 0.0 Å for Si and 0.1 Å for Sc", "note": "The lattice lengths are the unstrained crystal's, and the bare levels the strained film's.", "bare_work_function_eV": 3.6}, "fit": "5 cells of ScSi(001) on 6 of GeSb₂Te₄(0001), with [310] along [10-10], in 94.3 Å² and 154 atoms; the film is strained by +0.7% and −4.9% in the plane and +1.5% along its normal", "values": {"electron_barrier_eV": null, "hole_barrier_eV": null, "work_of_separation_J_per_m2": 0.83, "shortest_distance_across_A": 2.57, "interface_dipole_eV": null}, "standard_errors": {"electron_barrier_eV": null, "hole_barrier_eV": null, "interface_dipole_eV": null}, "definitions": {"electron_barrier_eV": "The substrate's conduction edge less the Fermi level.", "hole_barrier_eV": "The Fermi level less the substrate's valence edge.", "work_of_separation_J_per_m2": "The energy to part the interface into two relaxed slabs, with the film still strained.", "shortest_distance_across_A": "The shortest distance between an atom of the substrate and one of the film.", "interface_dipole_eV": "How far joining raises the film's levels against the substrate's, from where a common vacuum level puts them.", "standard_errors": "Rough allowances for tied endings, a field in a slab, charge in r²SCAN's bands or a semimetal's gap on the k-mesh. They aren't statistical, and leave out the method's own error."}, "search": ["the learned potential PET-MAD, with D3's dispersion, relaxed 32 placings, and has a work of separation of 1.00 J/m² for this one", "GeSb₂Te₄ ends, before relaxing and in one cell of its face, in Te, Sb at 1.7 Å", "ScSi ends, before relaxing and in one cell of its face, in ScSi, ScSi at 1.8 Å"], "other_endings": [], "bonding": "shortest distance across 2.57 Å (Si–Te, the film's atom first); contacts within 1.17 times their covalent radii and 0.7 Å of both atoms' shortest: Si–Te 3.2 per nm² at 2.57–2.80 Å, Sc–Te 13.8 per nm² at 2.88–3.27 Å", "structure": {"cell_A": [[0.0, 7.378, 0.0], [-12.78, 0.0, 0.0], [0.0, 0.0, 51.2]], "symbols": "Te Sb Te Ge Te Sb Te Te Sb Te Ge Te Sb Te Te Sb Te Ge Te Sb Te Te Sb Te Ge Te Sb Te Te Sb Te Ge Te Sb Te Te Sb Te Ge Te Sb Te Te Sb Te Ge Te Sb Te Te Sb Te Ge Te Sb Te Te Sb Te Ge Te Sb Te Te Sb Te Ge Te Sb Te Te Sb Te Ge Te Sb Te Te Sb Te Ge Te Sb Te Sc Si Sc Si Sc Si Sc Si Sc Si Sc Si Sc Si Sc Si Sc Si Sc Si Sc Si Sc Si Sc Si Sc Si Sc Si Sc Si Sc Si Sc Si Sc Si Sc Si Sc Si Sc Si Sc Si Sc Si Sc Si Sc Si Sc Si Sc Si Sc Si Sc Si Sc Si Sc Si Sc Si Sc Si Sc Si", "substrate_atoms": 84, "positions_from_the_learned_potential_A": [[-8.52, 2.46, 6.51], [-6.38, 1.23, 8.21], [-8.52, 0.0, 10.22], [-8.52, 2.46, 11.87], [-6.39, 1.23, 13.56], [-6.39, 3.69, 15.57], [-8.52, 2.46, 17.27], [-6.39, 1.23, 20.23], [-8.52, 0.0, 21.93], [-8.52, 2.46, 23.93], [-6.39, 1.23, 25.62], [-6.3, 3.64, 27.49], [-8.4, 2.57, 29.35], [-6.38, 1.26, 31.12], [-10.65, 6.15, 6.51], [-8.51, 4.92, 8.21], [-10.65, 3.69, 10.22], [-10.65, 6.15, 11.87], [-8.52, 4.92, 13.56], [-8.52, 7.38, 15.57], [-10.65, 6.15, 17.27], [-8.52, 4.92, 20.23], [-10.65, 3.69, 21.93], [-10.65, 6.15, 23.93], [-8.52, 4.92, 25.62], [-8.46, 0.07, 27.54], [-10.64, 6.22, 29.32], [-8.6, 5.16, 31.17], [-4.26, 2.46, 6.51], [-2.12, 1.23, 8.21], [-4.26, 0.0, 10.22], [-4.26, 2.46, 11.87], [-2.13, 1.23, 13.56], [-2.13, 3.69, 15.57], [-4.26, 2.46, 17.27], [-2.13, 1.23, 20.23], [-4.26, 0.0, 21.93], [-4.26, 2.46, 23.93], [-2.13, 1.23, 25.62], [-2.17, 3.65, 27.25], [-4.08, 2.49, 29.23], [-1.97, 0.94, 31.29], [-6.39, 6.15, 6.51], [-4.25, 4.92, 8.21], [-6.39, 3.69, 10.22], [-6.39, 6.15, 11.87], [-4.26, 4.92, 13.56], [-4.26, 7.38, 15.57], [-6.39, 6.15, 17.27], [-4.26, 4.92, 20.23], [-6.39, 3.69, 21.93], [-6.39, 6.15, 23.93], [-4.26, 4.92, 25.62], [-4.31, 7.34, 27.28], [-6.22, 6.24, 29.29], [-4.16, 4.72, 31.15], [-12.78, 2.46, 6.51], [-10.64, 1.23, 8.21], [-12.78, 0.0, 10.22], [-12.78, 2.46, 11.87], [-10.65, 1.23, 13.56], [-10.65, 3.69, 15.57], [-12.78, 2.46, 17.27], [-10.65, 1.23, 20.23], [-12.78, 0.0, 21.93], [-12.78, 2.46, 23.93], [-10.65, 1.23, 25.62], [-10.72, 3.81, 27.5], [-0.09, 2.36, 29.33], [-10.66, 1.58, 31.33], [-2.13, 6.15, 6.51], [-12.77, 4.92, 8.21], [-2.13, 3.69, 10.22], [-2.13, 6.15, 11.87], [-0.0, 4.92, 13.56], [-0.0, 7.38, 15.57], [-2.13, 6.15, 17.27], [-0.0, 4.92, 20.23], [-2.13, 3.69, 21.93], [-2.13, 6.15, 23.93], [-0.0, 4.92, 25.62], [-0.12, 7.34, 27.27], [-2.06, 6.14, 29.22], [-0.1, 4.83, 30.97], [-4.73, 2.41, 44.6], [-7.06, 4.11, 44.69], [-7.76, 2.18, 42.78], [-5.57, 0.57, 42.78], [-4.75, 2.42, 40.91], [-6.93, 4.03, 40.91], [-7.75, 2.18, 39.08], [-5.57, 0.56, 39.08], [-4.75, 2.43, 37.24], [-6.93, 4.04, 37.24], [-7.71, 2.17, 35.4], [-5.52, 0.58, 35.33], [-4.6, 2.41, 33.29], [-6.91, 4.0, 33.56], [-7.29, 6.84, 44.6], [-9.62, 1.16, 44.69], [-10.32, 6.61, 42.78], [-8.12, 4.99, 42.78], [-7.31, 6.85, 40.91], [-9.49, 1.08, 40.91], [-10.3, 6.61, 39.08], [-8.13, 4.99, 39.08], [-7.29, 6.85, 37.23], [-9.48, 1.07, 37.24], [-10.29, 6.55, 35.43], [-8.08, 4.97, 35.34], [-7.17, 6.78, 33.37], [-9.41, 0.97, 33.65], [-12.4, 0.93, 44.6], [-1.95, 2.64, 44.69], [-2.65, 0.71, 42.78], [-0.46, 6.47, 42.78], [-12.42, 0.95, 40.91], [-1.82, 2.55, 40.91], [-2.64, 0.7, 39.08], [-0.46, 6.46, 39.08], [-12.42, 0.93, 37.25], [-1.82, 2.56, 37.24], [-2.62, 0.7, 35.39], [-0.47, 6.43, 35.37], [-12.43, 0.84, 33.48], [-1.8, 2.62, 33.57], [-9.84, 3.89, 44.6], [-12.17, 5.59, 44.69], [-0.09, 3.66, 42.78], [-10.68, 2.04, 42.78], [-9.87, 3.9, 40.91], [-12.04, 5.5, 40.91], [-0.08, 3.65, 39.08], [-10.69, 2.04, 39.08], [-9.85, 3.88, 37.23], [-12.04, 5.49, 37.25], [-0.06, 3.62, 35.4], [-10.67, 1.99, 35.35], [-9.8, 3.79, 33.44], [-12.01, 5.5, 33.61], [-2.18, 5.36, 44.6], [-4.5, 7.06, 44.69], [-5.2, 5.13, 42.78], [-3.01, 3.52, 42.78], [-2.2, 5.37, 40.91], [-4.38, 6.98, 40.91], [-5.19, 5.13, 39.08], [-3.02, 3.51, 39.08], [-2.2, 5.37, 37.26], [-4.38, 6.99, 37.24], [-5.18, 5.13, 35.38], [-3.01, 3.54, 35.36], [-2.08, 5.32, 33.3], [-4.35, 7.01, 33.54]], "relaxed_positions_A": [[-8.52, 2.46, 6.51], [-6.38, 1.23, 8.21], [-8.52, 0.0, 10.22], [-8.52, 2.46, 11.87], [-6.39, 1.23, 13.56], [-6.39, 3.69, 15.57], [-8.52, 2.46, 17.27], [-6.39, 1.23, 20.23], [-8.52, 0.0, 21.93], [-8.52, 2.46, 23.93], [-6.39, 1.23, 25.62], [-6.41, 3.7, 27.35], [-8.27, 2.51, 29.29], [-6.32, 1.18, 31.14], [-10.65, 6.15, 6.51], [-8.51, 4.92, 8.21], [-10.65, 3.69, 10.22], [-10.65, 6.15, 11.87], [-8.52, 4.92, 13.56], [-8.52, 7.38, 15.57], [-10.65, 6.15, 17.27], [-8.52, 4.92, 20.23], [-10.65, 3.69, 21.93], [-10.65, 6.15, 23.93], [-8.52, 4.92, 25.62], [-8.47, 0.07, 27.46], [-10.62, 6.04, 29.28], [-8.52, 5.1, 31.14], [-4.26, 2.46, 6.51], [-2.12, 1.23, 8.21], [-4.26, 0.0, 10.22], [-4.26, 2.46, 11.87], [-2.13, 1.23, 13.56], [-2.13, 3.69, 15.57], [-4.26, 2.46, 17.27], [-2.13, 1.23, 20.23], [-4.26, 0.0, 21.93], [-4.26, 2.46, 23.93], [-2.13, 1.23, 25.62], [-2.17, 3.74, 27.14], [-3.54, 2.49, 29.31], [-2.3, 0.72, 32.18], [-6.39, 6.15, 6.51], [-4.25, 4.92, 8.21], [-6.39, 3.69, 10.22], [-6.39, 6.15, 11.87], [-4.26, 4.92, 13.56], [-4.26, 7.38, 15.57], [-6.39, 6.15, 17.27], [-4.26, 4.92, 20.23], [-6.39, 3.69, 21.93], [-6.39, 6.15, 23.93], [-4.26, 4.92, 25.62], [-4.33, 7.36, 27.23], [-6.09, 6.2, 29.28], [-4.06, 4.61, 31.25], [-12.78, 2.46, 6.51], [-10.64, 1.23, 8.21], [-12.78, 0.0, 10.22], [-12.78, 2.46, 11.87], [-10.65, 1.23, 13.56], [-10.65, 3.69, 15.57], [-12.78, 2.46, 17.27], [-10.65, 1.23, 20.23], [-12.78, 0.0, 21.93], [-12.78, 2.46, 23.93], [-10.65, 1.23, 25.62], [-10.67, 3.79, 27.41], [-0.79, 1.81, 29.81], [-10.51, 1.67, 31.51], [-2.13, 6.15, 6.51], [-12.77, 4.92, 8.21], [-2.13, 3.69, 10.22], [-2.13, 6.15, 11.87], [0.0, 4.92, 13.56], [0.0, 7.38, 15.57], [-2.13, 6.15, 17.27], [0.0, 4.92, 20.23], [-2.13, 3.69, 21.93], [-2.13, 6.15, 23.93], [0.0, 4.92, 25.62], [-0.04, 7.32, 27.15], [-1.88, 6.36, 29.21], [-0.15, 4.77, 30.79], [-4.66, 2.43, 44.71], [-6.99, 4.13, 44.8], [-7.68, 2.2, 42.89], [-5.49, 0.58, 42.89], [-4.68, 2.44, 41.03], [-6.86, 4.05, 41.02], [-7.67, 2.2, 39.19], [-5.5, 0.58, 39.19], [-4.64, 2.41, 37.33], [-6.84, 4.03, 37.34], [-7.63, 2.18, 35.46], [-5.44, 0.59, 35.42], [-4.56, 2.39, 33.36], [-6.84, 4.01, 33.61], [-7.21, 6.85, 44.71], [-9.54, 1.18, 44.8], [-10.24, 6.63, 42.89], [-8.05, 5.01, 42.89], [-7.23, 6.87, 41.03], [-9.41, 1.1, 41.02], [-10.23, 6.62, 39.19], [-8.05, 5.01, 39.19], [-7.2, 6.84, 37.31], [-9.37, 1.07, 37.31], [-10.22, 6.56, 35.52], [-8.0, 4.97, 35.42], [-7.08, 6.76, 33.4], [-9.33, 0.96, 33.68], [-12.32, 0.95, 44.71], [-1.87, 2.65, 44.8], [-2.57, 0.73, 42.89], [-0.38, 6.49, 42.89], [-12.35, 0.96, 41.03], [-1.74, 2.57, 41.02], [-2.56, 0.72, 39.19], [-0.39, 6.48, 39.19], [-12.32, 0.93, 37.34], [-1.72, 2.55, 37.33], [-2.52, 0.71, 35.44], [-0.34, 6.43, 35.46], [-12.32, 0.86, 33.6], [-1.61, 2.78, 33.61], [-9.77, 3.9, 44.71], [-12.1, 5.6, 44.8], [-0.02, 3.68, 42.89], [-10.6, 2.06, 42.89], [-9.79, 3.92, 41.03], [-11.97, 5.52, 41.02], [-0.0, 3.67, 39.19], [-10.61, 2.06, 39.19], [-9.75, 3.88, 37.33], [-11.95, 5.49, 37.36], [0.05, 3.65, 35.5], [-10.57, 2.03, 35.43], [-9.69, 3.83, 33.49], [-11.93, 5.55, 33.65], [-2.1, 5.38, 44.71], [-4.43, 7.08, 44.8], [-5.13, 5.15, 42.89], [-2.94, 3.53, 42.89], [-2.12, 5.39, 41.03], [-4.3, 7.0, 41.02], [-5.12, 5.15, 39.19], [-2.94, 3.53, 39.19], [-2.1, 5.35, 37.32], [-4.27, 6.99, 37.32], [-5.1, 5.11, 35.49], [-2.91, 3.5, 35.4], [-1.94, 5.39, 33.33], [-4.38, 6.91, 33.63]], "largest_force_eV_per_A": 0.057}, "notes_on_the_results": {"warnings": ["Spin–orbit coupling may close or invert GeSb₂Te₄'s gap, so its edges may be out by a few tenths of an eV.", "The joined cell has rearranged, moving an atom of Te in GeSb₂Te₄ by 1.3 Å, and another search could end elsewhere.", "The comparison with measurements had no search of the whole zone, and took every spin–orbit shift from r²SCAN, so it doesn't test how the edges of GeSb₂Te₄ are found here."], "why_null": "Values of electron_barrier_eV, hole_barrier_eV and interface_dipole_eV that aren't known to be sound are left out."}, "run_times": ["structure search with the learned potential PET-MAD and D3 (154 atoms): 146 s on 16 vCPUs (AMD EPYC).", "r²SCAN+rVV10 potentials and edges of a bulk crystal in our DFT code (7 atoms): 18 s on 16 vCPUs (Intel Xeon).", "HSE06 band edges of a bulk crystal in our DFT code (7 atoms): 31 s on 16 vCPUs (AMD EPYC).", "r²SCAN+rVV10 relaxation of a slab in our DFT code, 3 runs (70 to 154 atoms): 73 to 717 s each on 16 vCPUs (AMD EPYC, Intel Xeon).", "r²SCAN+rVV10 single point of a slab in our DFT code, 3 runs (70 to 154 atoms): 37 to 1,064 s each on 16 vCPUs (Intel Xeon).", "HSE06 band edges of GeSb₂Te₄, at listed points and over the zone, in our DFT code (7 atoms): 35 s on 16 vCPUs (Intel Xeon).", "HSE06 band edges of GeSb₂Te₄ over the zone, without and with spin–orbit coupling, each started from r²SCAN, in our DFT code (7 atoms): 131 s on 16 vCPUs (Intel Xeon)."]}